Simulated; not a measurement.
{"property": "local vibrational modes of a defect", "host": "4H-SiC", "formula": "SiC", "defect": "Mg on a site of Si paired with an interstitial O", "symbol": "Mg_Si–O_i", "charge": "-2", "space_group_of_the_host": "P6_3mc", "series": ["Local modes of an interstitial O paired with another defect, in 4H-SiC", "Local modes of Mg_Si–O_i in 4H-SiC, by charge", "Local modes of Mg_Si–O_i(-2) across hosts"], "method": "Every value is calculated by DFT, and not measured, in the plane-wave PAW program VASP 6.6.1, and is in the meta-GGA r²SCAN unless it's under another method's name. The cell has 96 sites, on the lattice of r²SCAN in our DFT code, with one mean-value k-point, a cutoff of 500 eV and the PAW files C_GW_new, Mg, O_GW_new and Si. Its charge has a uniform background, and its forces no correction for that. Each run began with a rough one in PBEsol, from neutral atoms, whose mismatch in charge can set off a BRMIX warning there. The form and spin that it starts from were the lowest at this charge in HSE06, in a search of many sites, shapes and spins in our DFT code, on an earlier build, and in further relaxations that bettered it, in which this charge is stable for some Fermi levels. That leaves out states whose carrier spreads into the host's bands. Such a search misses a lower form in about 4% of cases. r²SCAN relaxed that start, and moved the light atom (O#1) by ±0.02 Å along three axes. The other force constants began as the perfect supercell's in r²SCAN, with guessed springs for new bonds. Those that a local mode needs were then calculated, by further moves along it, until at least 95% of it lay along calculated moves. That analysis is by our own code. To compare methods, the screened hybrid HSE06 and the GGAs PBEsol and RPBE were each set to relax the defect in that cell, and to move it there along the highest of those modes, up to three (only the highest of a degenerate set), allowing for a small change in their shape. All keep that one lattice. Each method's own would change its values. There is no dispersion term, spin–orbit coupling, temperature or zero-point expansion of the lattice.", "lab_check": "For modes of heavier atoms, r²SCAN passed a check against 45 measured lines in semiconductors, with none in an oxide. It found no mode for one. Its harmonic values of the rest were 2.0% off on average and 9% at worst, and its changes between defects in one host were 8% off, with the right sign in 269 of the 270 that were over 3%. HSE06 was about 2% off, and PBEsol and RPBE 3 to 4% too low. Over both H and heavier atoms, 45 isotope shifts were 4.6% off. Most of the measured lines were read in abstracts, reviews and tables, and no mode in a gap of the host's bands was among them.", "known_error": "In 95 defects in oxides, nitrides and other crystals with wide gaps, a cell of about twice this size changed local modes by 0.5% on average and 2.6% at most, but for one that relaxed otherwise. A 2×2×2 k-mesh changed those of about 120 defects by 0.2% on average and 3% at most. Harder PAW files at 950 eV changed 115 defects' modes by 0.5% on average and 7% at most. Moving every atom changed three defects' by at most 0.2%. A mode near a band's edge can count as local in one cell and not in another, and one can be missed if it's weakly localised, above all in a gap, or if it lies mostly on a displaced neighbour. Under 1,000 cm⁻¹ HSE06's values, which come from its forces, are now and then rough. ", "definitions": "A local mode here lies outside the perfect crystal's phonon bands (over 1% above their top, or in a gap and 2.5% clear of them), and has at least 30% of its kinetic energy on the light atoms and their neighbours. The defect's other atoms may have modes of their own, which are given apart, and only where they were calculated and lie over 2% above the bands. The point group is that of the atoms within about 3 Å of the defect, to 0.05 Å. Modes that it makes degenerate are given as one, at their mean, since the cell's shape and its k-points can split them, and can lower the point group too. Wavenumbers are harmonic unless they're called anharmonic, and are for each element's commonest isotope. Whether a mode shows in infrared absorption or Raman scattering isn't calculated. A light atom's force constants and own wavenumbers are with every other atom held, along its three principal axes, and aren't lines of a spectrum. Its quartiles are those of the wavenumbers among which its kinetic energy along that axis is shared once all atoms move. Inside the host's bands these are rough, since they rest mostly on the perfect crystal's force constants, and are no sharp lines. A small v is a vacancy.", "notes": ["It probably has at least one mode outside the host's bands that wasn't calculated, and so isn't listed."], "structure_in_r²SCAN": {"shape": "One Mg lies on a 4-fold site of Si, with 4 C at 2.11 to 2.18 Å and 1 O at 2.17 Å. One O lies between the sites, with 1 C at 1.42 Å, 1 Si at 1.60 Å and 1 Mg at 2.17 Å. Those two atoms are 2.17 Å apart. Of the host's other atoms, these have drawn apart: Si–C from 1.89 to 2.80 Å.", "point_group": "Cs", "atoms_Å": {"O#1": "0.000 0.000 0.000", "C#2": "0.910 0.518 -0.956", "Si#3": "-1.382 -0.802 -0.031", "Mg#4": "0.438 0.247 2.108"}, "largest_force_left_eV/Å": 0.008}, "electrons_in_r²SCAN": {"net_spin_μB": 0, "least_gap_within_one_spin_at_the_k_point_eV": 2.53, "energies_of_other_net_spins_above_it_unrelaxed_eV": {"2 μB": 2.59}}, "top_of_the_host's_phonon_bands_in_r²SCAN": "956 cm⁻¹, from the force constants of a perfect cell of 160 sites. Those lack the long-range field of the longest longitudinal optical waves, which may lie higher, or in a gap. Without that field a gap among the optical bands can also close, and a mode in it then isn't listed.", "local_modes": [{"r²SCAN_wavenumber_cm⁻¹": 1242, "degeneracy": 1, "lies": "30% above the host's phonon bands", "motion": "O#1 moves to and fro between C#2 and Si#3, lengthening one distance as it shortens the other: an asymmetric stretch.", "shares_of_its_kinetic_energy": {"O#1": 0.64, "C#2": 0.26, "Si#3": 0.06}, "moves_for_a_longest_of_1": {"O#1": "-0.81 -0.46 0.36", "C#2": "0.44 0.24 -0.54", "Si#3": "0.20 0.12 0.04"}, "changes_of_bonds_with_those_moves": {"O#1–C#2": 1.67, "O#1–Si#3": -1.16, "O#1–Mg#4": -0.14}, "direction_of_O#1's_move": "69° from the c axis", "isotopes_in_r²SCAN": [{"change": "¹⁸O in place of ¹⁶O at O#1", "wavenumber_cm⁻¹": 1198, "shift_cm⁻¹": -44.5}, {"change": "¹³C in place of ¹²C at C#2", "wavenumber_cm⁻¹": 1230, "shift_cm⁻¹": -12.2}], "by_method_cm⁻¹": {"r²SCAN": 1242, "HSE06": 1289, "PBEsol": 1221, "RPBE": 1208}, "methods'_range_as_%_of_their_mean": 6.5}], "light_atoms_in_r²SCAN": [{"atom": "O#1", "neighbours_Å": {"C#2": 1.418, "Si#3": 1.598, "Mg#4": 2.167}, "principal_axes": [{"axis": "-0.83 -0.47 0.31", "force_constant_eV/Å²": 64.7, "own_wavenumber_cm⁻¹": 1049, "quartiles_cm⁻¹": [610, 1240, 1240]}, {"axis": "0.26 0.16 0.95", "force_constant_eV/Å²": 14.5, "own_wavenumber_cm⁻¹": 496, "quartiles_cm⁻¹": [330, 430, 490]}, {"axis": "-0.50 0.87 -0.01", "force_constant_eV/Å²": 2.5, "own_wavenumber_cm⁻¹": 206, "quartiles_cm⁻¹": [150, 150, 150]}]}], "bonds_by_method_Å": {"O#1–C#2": {"r²SCAN": 1.418, "HSE06": 1.404, "PBEsol": 1.413, "RPBE": 1.424}}, "host_crystal": {"primitive_cell_Å": ["3.0779 0.0000 0.0000", "-1.5390 2.6655 0.0000", "0.0000 0.0000 10.0772"], "supercell_matrices": {"96 sites": [[4, 2, 0], [-2, 2, 0], [1, 2, 1]]}}, "run_times": ["r²SCAN relaxation, force constants and local modes, in VASP, in the small cell (97 atoms): 1,300 s on 16 vCPUs (Intel Xeon).", "HSE06 relaxation and displacements, in VASP, in the small cell (97 atoms): 585 s on 32 vCPUs (Intel Xeon).", "PBEsol relaxation and displacements, in VASP, in the small cell (97 atoms): 140 s on 16 vCPUs (Intel Xeon).", "RPBE relaxation and displacements, in VASP, in the small cell (97 atoms): 152 s on 16 vCPUs (Intel Xeon).", "r²SCAN single point at another spin, in VASP, in the small cell (97 atoms): 468 s on 16 vCPUs (Intel Xeon)."]}